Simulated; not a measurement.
{"formula": "La4PdZn", "space_group": "F-43m", "property": "Bader charges", "method": {"name": "r²SCAN, with Bader's analysis of the density", "program": "our DFT code", "known_error": "In our tests on over 100 crystals, our DFT code's and VASP's mean charges of an element differed by 0.01 e in the median, and by about 0.3 e at most, in perchlorates, where our DFT code's match a calculation with all the electrons."}, "notes": ["Sites are numbered by element in the order of the structure's list, and are given only where an element's atoms differ by 0.05 e or more.", "A Bader charge is not an oxidation state: in a salt it's usually smaller, and in an alloy it also counts how the atoms share the space.", "Our own script averages the atoms' charges, and gives any maximum of the density on a bond between two like atoms of a non-metal or metalloid to those atoms.", "Electrons between the atoms, as in an electride, count as an atom's unless the density has a maximum there."], "structure": {"cell": {"a": 14.202}, "sites": [["La", "16e", 0.1036, 0.1036, 0.1036], ["La", "24f", 0.3144, 0, 0], ["La", "24g", 0.5519, 0.25, 0.25], ["Pd", "16e", 0.8934, 0.8934, 0.8934], ["Zn", "16e", 0.3253, 0.3253, 0.3253]], "relaxed_in": "r²SCAN", "starting_structure": "a guess, made by putting other elements into a known structure and scaling its cell"}, "values": {"mean_charges_e": {"La": 0.74, "Pd": -1.85, "Zn": -1.11}, "charges_of_unlike_sites_e": {"La1": 1.03, "La2": 0.45, "La3": 0.85}, "mean_basin_volumes_Å3": {"La": 29.8, "Pd": 30.2, "Zn": 29.1}, "electrons_outside_the_atoms_per_formula_unit": 0.02}, "ground_state": {"method": "r²SCAN", "program": "our DFT code", "energy_above_hull_meV_per_atom": 48, "magnetic_order": "none"}, "notes_on_the_results": {"notes": ["The density has maxima away from the nuclei, whose 0.02 electrons per formula unit belong to no atom."]}, "run_times": {"this_property": ["Our DFT code, r²SCAN single point with Bader charges (24 atoms, 5×5×5 k-mesh): 2.0 min on 4 vCPUs (Intel Xeon)."]}}